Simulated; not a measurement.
{"formula": "Sr3(BH4)3(BO3)", "space_group": "Cmc2_1", "property": "orbital make-up of the electronic states", "method": {"name": "r²SCAN, with Löwdin's projections of the states", "program": "our DFT code", "known_error": "In our tests on 61 crystals, our DFT code and VASP agreed within 0.05 eV on a centre and 1 point on a share nine times in ten, but another choice of orbitals often changes a share by 10 to 60% of itself, and typically moves a centre by 0.1 eV, or by 0.3 for an early metal's d and 0.7 for a metal's p."}, "notes": ["Our DFT code projects the states on free atoms' orbitals, made orthogonal by Löwdin's method, and our own script averages over energy, so counts and shares are approximate.", "A shell's centre is the mean energy of the middle 80% of its filled states, over all its element's atoms, and its marks are the means around their 10% and 90% points. Its count includes its share of the bonds, so a formally empty shell has one too.", "What a shell has below the lowest energy that is counted, as in the 2s bands of N, O and F, is left out, so its count can be short.", "Energies are from the valence-band top, and states are counted down to −12 eV. A shell may have gaps between its marks, so its centre is a mean and needn't be a level. Weight in a distant band can pull a mark far out, and the centre too.", "The shares of the highest filled and the lowest empty state are means over any states that are degenerate with them. Those within 0.3 eV can differ, since a flatter band nearby can outweigh that state.", "The rest of the states lies in shells that aren't named, such as most elements' outer s, or in no orbital, as between the atoms. Most metals' empty p shells aren't projected on, so their neighbours' counts and shares take in part of that weight.", "The empty d shell of Sr is projected on for the shares, and not for the counts.", "The d shell of Sr is wide enough to take in part of the neighbours' states, so its weight in the filled states can be too high.", "The remaining notes are on the crystal's structure and ground state.", "The gap in r²SCAN is typically 20 to 30% too narrow, by our tests."], "values": {"filled_shells": {"H 1s": {"electrons_per_atom": 1.0, "centre_eV": -3.36, "lower_mark_eV": -7.5, "upper_mark_eV": -1.6}, "B 2p": {"electrons_per_atom": 2.4, "centre_eV": -2.29, "lower_mark_eV": -3.5, "upper_mark_eV": -1.6}, "O 2p": {"electrons_per_atom": 5.1, "centre_eV": -2.03, "lower_mark_eV": -4.5, "upper_mark_eV": -0.4}}, "shares_within_0.3_eV_of_the_valence_band_top_percent": {"O 2p": 90, "Sr 4d": 6, "B 2p": 2, "H 1s": 2, "the rest": 1}, "shares_within_0.3_eV_of_the_conduction_band_bottom_percent": {"Sr 4d": 73, "B 2p": 14, "H 1s": 5, "O 2p": 3, "the rest": 6}, "shares_of_the_highest_filled_state_percent": {"O 2p": 95, "Sr 4d": 2, "H 1s": 1, "B 2p": 1, "the rest": 2}, "shares_of_the_lowest_empty_state_percent": {"Sr 4d": 76, "B 2p": 13, "H 1s": 4, "O 2p": 2, "the rest": 4}}, "structure": {"cell": {"a": 9.384, "b": 8.397, "c": 12.416}, "sites": [["Sr", "4a", 0, 0.0679, 0], ["Sr", "8b", 0.2331, 0.2225, 0.2673], ["H", "4a", 0, 0.3632, 0.7953], ["H", "4a", 0, 0.407, 0.3294], ["H", "8b", 0.1041, 0.4868, 0.1979], ["H", "8b", 0.1249, 0.2325, 0.4575], ["H", "8b", 0.1682, 0.3279, 0.9771], ["H", "8b", 0.1904, 0.1249, 0.5912], ["H", "8b", 0.2403, 0.3518, 0.5608], ["B", "4a", 0, 0.0022, 0.2747], ["B", "4a", 0, 0.4971, 0.7556], ["B", "8b", 0.2233, 0.2205, 0.521], ["O", "4a", 0, 0.1159, 0.1943], ["O", "8b", 0.127, 0.0452, 0.8204]], "relaxed_in": "r²SCAN", "starting_structure": "a guess, made by putting other elements into another crystal's structure, and relaxing or resizing it with learned potentials"}, "ground_state": {"method": "r²SCAN", "program": "our DFT code", "energy_above_hull_meV_per_atom": 0, "magnetic_order": "none"}, "run_times": {"this_property": ["Our DFT code, r²SCAN single point with density of states, 2 runs (44 atoms, 48 k-points, 405-point k-mesh for the density of states): 65 to 70 s each on 16 vCPUs (AMD EPYC).", "Of these, the runs added for the analysis of the shells (methods run: r²SCAN) used 19 vCPU-minutes.", "Of these, the runs added for the analysis of the band edges (methods run: r²SCAN) used 17 vCPU-minutes.", "A calculation may also rest on runs that weren't added for it."]}}